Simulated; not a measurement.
{"film": "amorphous In–Ga oxide (In:Ga = 1:5)", "defect": "one added F", "series": "Added F atoms in amorphous In–Ga oxide (In:Ga = 1:5), from site to site", "method": "Plane-wave PAW DFT in our DFT code, at the one k-point (¼, ¼, ¼) and at the film's own fixed lattice. r²SCAN found the structures, with the middle of a smooth cutoff at 330 eV in the searches and then at 540 eV. HSE06, DD-PBE0 and HISS are single points at those structures, at 510 eV. DD-PBE0 has 1/ε∞ = 0.298 of exact exchange, by the film's calculated ε∞, and HISS is a double range-separated hybrid. An even number of electrons was relaxed without spin, and then tested for a lower magnetic state in r²SCAN, but not in the hybrids. \"HSE06, relaxed\" is no single point, but has each structure converged again in HSE06. At each charge DFT relaxed starting structures about the site. Where a first round of those gave a form of the wanted sort, with an even number of electrons, a learned potential proposed more. The lowest form of that sort was taken, which needn't be the lowest in the cell. Where hops were searched, it then settled, step by step, into any lower minimum that it reaches with its charge kept, either over less than 0.2 eV or, if that minimum is no hop away, by a way no higher than its lowest hop. The film wasn't annealed about it. Only the ion F⁻ was searched, between the film's atoms or in the place of an O that it pushes out. The first starts lay within about 3.5 Å of the chosen O, and were followed wherever they relaxed to. A hop moves the defect by over 1.5 Å, or changes which anions are bonded to each other. It keeps its charge all the way, and in r²SCAN has a barrier back of at least 0.15 eV. Ways on which the charge leaves for a band weren't aimed at, and don't count. A move of under 2.5 Å counts only if the ion both loses a metal and gains one. Changing places with an O was hardly searched. A hop may only cross the void that it's in, and leaving that can take several times as much, so the lowest doesn't show how mobile it is. A hop's barrier is r²SCAN's highest saddle over the start, with no zero-point energy or correction for images. Where it has several, those within 0.1 eV of that one were tested too, and some lower ones, as where its prefactor is large. Its rate adds the waiting time over any of them that lengthens the wait by a quarter or more in some method. An untested one may still be the slowest. A rate is along that one way, and counts no time in any minimum but the start. A hop's end may fall further. A single hop may be undone, so these aren't the activation energies of diffusion. Climbing-image nudged elastic bands (NEBs) ran towards the likeliest neighbouring minima. A saddle was sought at each hump, and any that converged was relaxed down both sides, until saddles, or NEBs with no hump, joined the two ends, or a few rounds had run. The lowest hops found are given, with each sort of end in turn. Rates are from harmonic transition-state theory with quantum modes and no thermal expansion, times Skodje and Truhlar's tunnelling factor for a parabolic barrier. A prefactor is one saddle's rate divided by exp(−barrier/kT), so it includes the zero-point energy, which the barrier leaves out. Every method's rate has r²SCAN's prefactor, in which any other mode within 15 cm⁻¹ of zero counts as 15. The modes are the whole cell's, at the lower cutoff. Structures and charges are r²SCAN's. A way that was still unjoined after a few rounds of NEBs was dropped, unless those put it under every joined hop, in which case more were run. In, Ga and Zn count as bonded to O, F or N within 2.65, 2.35 and 2.5 Å, and to Cl within 0.35 more. Two anions are bonded within 2.1 Å, or 2.3 with Cl. A metal's count of O leaves out an added O₂. Its bond to O is broken or made if it passes that length by 0.15 Å on both sides.", "film's_making": "The film is modelled by 8 cubic, periodic and stoichiometric cells of 180 atoms, with no surface and no hydrogen of their own. A learned potential cooled each from a melt, at 10 K/ps from 1,900 to 700 K, at no pressure. r²SCAN relaxed the cells to zero pressure, though a cube keeps a shear stress of about 1 GPa, and aged them: it put a vacancy (neutral, and +2) or a proton at each O, or a hydride beside each metal atom, relaxed, undid that and relaxed again, and kept any form that was over 0.04 eV lower with no O–O or metal–metal bond. A wider search can still find lower ones. A sputtered or ALD film isn't made so, and its structure may differ.", "known_errors": "At 14 sites of seven such defects in two compositions, r²SCAN's search was repeated with about twice the starts and paths. Two, of F and Cl in an O's place, found lower starts and hadn't ended. Of the others' 14 lowest barriers, eight stayed within 0.05 eV, and six fell, by 3 to 23%, so a lower hop is often missed. Converged again in cells four times as large, in r²SCAN at the lower cutoff, 13 barriers moved by 0.06 eV (root mean square; 4% of their mean), and one of them by about 20%. Another, which moves 26 atoms, didn't converge there. At the same structures, 94 r²SCAN barriers, none of them O₂'s, differed in VASP by 0.05 eV (root mean square; 4% of their mean), and the oxide ion's by 9%. Against the RPA at the same structures, 131 barriers of F, Cl, N₂ and the oxide ion differed by 8% in r²SCAN, 4% in HSE06, 5% in DD-PBE0 and 14% in HISS (root mean squares, over their mean of 1.3 eV). These defects' prefactors weren't tested, and nor was the harmonic approximation.", "lab_check": "We know of no measured barrier or rate that is surely this defect's, so these values are unchecked.", "cell": {"atoms": "In12 Ga60 O108", "side_Å": 12.94, "film's_density_g/cm³": 5.5}, "site": "cell 7, site 94, an O that was chosen at random, apart from its cell's others", "charges": [{"charge": "−1", "start": {"it_is": "a fluoride ion", "its_anions": [{"atom": "F", "its_metals_(and_how_many_O_each_has)": "Ga at 1.98 Å (4 O), Ga at 2.01 Å (4 O)", "Bader_charge_e": -0.8}]}, "search": "21 relaxations at neighbouring places, 26 NEBs and 27 saddles, some of which may be the same", "hops": [{"hop": "F moves to another place", "its_move_Å": 2.4, "its_metals": {"kept": "Ga", "lost": "Ga", "gained": "Ga"}, "saddles_on_the_way": 2, "film's_change": {"furthest_move": "F by 2.40 Å", "move_over_0.5_Å": "1 F, 4 O and 2 Ga", "bonds_broken": "3 Ga–O", "bonds_made": "1 In–O and 4 Ga–O"}, "saddle": {"its_unstable_mode_moves_most": "O", "its_anions": [{"atom": "F", "its_metals_(and_how_many_O_each_has)": "Ga at 1.94 Å (3 O), Ga at 1.99 Å (4 O)", "Bader_charge_e": -0.79}], "moving_O's_metals": "Ga at 1.88 Å (5 O), Ga at 1.97 Å (4 O), Ga at 2.03 Å (5 O)", "atoms_within_3.5_Å_of_the_moving_O_xyz": "O 0.00 0.00 0.00; Ga 0.69 0.95 -1.47; Ga -0.70 -1.02 1.54; Ga 0.18 -1.73 -1.03; F -2.24 -0.96 0.30; O -0.18 -0.49 -2.49; O 0.07 -2.48 0.70; O 2.45 1.15 -0.54; Ga -2.73 0.79 -0.38; O 0.28 -0.43 3.01; O 2.03 -1.96 -1.30; In 3.12 -0.72 -0.04; O 0.50 3.20 0.55; O 0.11 2.60 -2.06; O -1.33 -2.66 -1.74; O 1.91 1.88 2.20; O -2.87 0.01 -1.98", "imaginary_wavenumber_cm⁻¹": 107}, "end": {"it_is": "a fluoride ion", "its_anions": [{"atom": "F", "its_metals_(and_how_many_O_each_has)": "Ga at 1.91 Å (4 O), Ga at 1.97 Å (4 O)", "Bader_charge_e": -0.79}]}, "end_over_the_start_eV": {"r²SCAN": 0.77, "HSE06": 0.75, "DD-PBE0": 0.73, "HISS": 0.8, "HSE06, relaxed": 0.75}, "barrier_eV": {"r²SCAN": 1.58, "HSE06": 1.53, "DD-PBE0": 1.5, "HISS": 1.52, "HSE06, relaxed": 1.53}, "barrier's_range_across_methods": {"eV": 0.08, "percent_of_their_mean": 5}, "zero-point_change_eV": 0.04, "rates": {"100 °C": {"prefactor_THz": 0.48, "log10_of_the_rate_per_second": {"r²SCAN": -9.7, "HSE06": -9.0, "DD-PBE0": -8.6, "HISS": -8.9, "HSE06, relaxed": -9.0}, "range_in_decades": 1.1}, "250 °C": {"prefactor_THz": 0.59, "log10_of_the_rate_per_second": {"r²SCAN": -3.5, "HSE06": -3.0, "DD-PBE0": -2.7, "HISS": -2.9, "HSE06, relaxed": -3.0}, "range_in_decades": 0.8}, "400 °C": {"prefactor_THz": 0.65, "log10_of_the_rate_per_second": {"r²SCAN": 0.0, "HSE06": 0.4, "DD-PBE0": 0.6, "HISS": 0.4, "HSE06, relaxed": 0.3}, "range_in_decades": 0.6}}}, {"hop": "F moves to another place", "its_move_Å": 4.03, "its_metals": {"kept": "none", "lost": "Ga2", "gained": "Ga3"}, "saddles_on_the_way": 1, "film's_change": {"furthest_move": "F by 4.03 Å", "move_over_0.5_Å": "1 F and 2 O", "bonds_broken": "3 Ga–O", "bonds_made": "2 Ga–O"}, "saddle": {"its_unstable_mode_moves_most": "O", "its_anions": [{"atom": "F", "its_metals_(and_how_many_O_each_has)": "Ga at 2.01 Å (4 O), Ga at 2.12 Å (4 O)", "Bader_charge_e": -0.81}], "moving_O's_metals": "Ga at 1.81 Å (4 O), Ga at 1.96 Å (6 O)", "atoms_within_3.5_Å_of_the_moving_O_xyz": "O 0.00 0.00 0.00; Ga -0.84 -1.60 0.18; Ga -0.53 1.41 1.26; Ga 1.87 -0.18 1.43; F 0.33 -1.37 1.94; O 0.42 2.53 0.05; O -2.27 1.35 0.37; O 0.10 -1.41 -2.30; O 2.70 0.17 -0.26; Ga -0.31 0.33 -2.69; O 1.07 1.21 2.40; O 0.23 -3.07 -0.10; O -2.67 -1.60 -0.56; In 2.27 -1.25 -1.87; O -1.70 0.38 2.69; In 1.94 2.31 -1.25; O 1.54 0.81 -2.82; O -1.24 1.92 -2.41", "imaginary_wavenumber_cm⁻¹": 125}, "end": {"it_is": "a fluoride ion", "its_anions": [{"atom": "F", "its_metals_(and_how_many_O_each_has)": "Ga at 2.01 Å (4 O), Ga at 2.10 Å (4 O), Ga at 2.23 Å (5 O)", "Bader_charge_e": -0.8}]}, "end_over_the_start_eV": {"r²SCAN": 0.99, "HSE06": 0.99, "DD-PBE0": 0.97, "HISS": 0.95, "HSE06, relaxed": 0.99}, "barrier_eV": {"r²SCAN": 1.83, "HSE06": 1.85, "DD-PBE0": 1.86, "HISS": 1.9, "HSE06, relaxed": 1.86}, "barrier's_range_across_methods": {"eV": 0.07, "percent_of_their_mean": 4}, "zero-point_change_eV": -0.01, "rates": {"100 °C": {"prefactor_THz": 26.0, "log10_of_the_rate_per_second": {"r²SCAN": -11.3, "HSE06": -11.6, "DD-PBE0": -11.7, "HISS": -12.2, "HSE06, relaxed": -11.7}, "range_in_decades": 0.9}, "250 °C": {"prefactor_THz": 28.0, "log10_of_the_rate_per_second": {"r²SCAN": -4.2, "HSE06": -4.4, "DD-PBE0": -4.5, "HISS": -4.8, "HSE06, relaxed": -4.5}, "range_in_decades": 0.6}, "400 °C": {"prefactor_THz": 29.0, "log10_of_the_rate_per_second": {"r²SCAN": -0.2, "HSE06": -0.4, "DD-PBE0": -0.5, "HISS": -0.7, "HSE06, relaxed": -0.5}, "range_in_decades": 0.5}}}], "barriers_of_the_other_hops_that_were_found,_in_r²SCAN_at_the_lower_cutoff_eV": [2.03, 2.07, 2.2, 2.25]}], "note_on_the_runs": "A run of rough relaxations has up to four, with the time of all and the steps of the longest.", "run_times": ["rough r²SCAN relaxations of a search, in our DFT code, 6 runs (181 atoms): 414 to 1,812 s each on 4 vCPUs (AMD EPYC, Intel Xeon).", "rough r²SCAN bands, with their saddles and descents, in our DFT code, 26 runs (181 atoms): 243 to 4,319 s each on 4 vCPUs (AMD EPYC, AMD EPYC 9755, Intel Xeon).", "r²SCAN saddle search and single point, in our DFT code, 2 runs (181 atoms): 295 to 454 s each on 8 vCPUs (AMD EPYC 9755, Intel Xeon).", "single points in HSE06, DD-PBE0, HISS, with the search for lower states, in our DFT code, 4 runs (181 atoms): 39 to 45 s each on one H100.", "HSE06 saddle search and single point, in our DFT code, 2 runs (181 atoms): 26 to 30 s each on one H100.", "r²SCAN relaxation and single point, in our DFT code, 2 runs (181 atoms): 228 to 238 s each on 8 vCPUs (AMD EPYC 9755, Intel Xeon 6975P-C).", "HSE06 relaxation and single point, in our DFT code, 2 runs (181 atoms): 23 to 30 s each on one H100.", "the whole cell's rough r²SCAN force constants, by finite differences, in our DFT code, 3 runs (181 atoms): 233 to 242 s each on one H100."]}